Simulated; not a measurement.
{"material": "P4/nmm PaAs₂(001) on P4/nmm LaOCl(001)", "family": "metals on semiconductors and insulators", "design": {"substrate": "LaOCl", "film": "PaAs2", "fit": 1}, "method": "One abrupt interface between two stoichiometric slabs in vacuum, at 0 K, with the film strained to the substrate. Indices are on the axes of each space group's standard setting. Each crystal was relaxed beforehand in r²SCAN+rVV10 in VASP. The learned potential PET-MAD ranked its faces and endings, and with D3 chose the arrangement, and but for magnetic metals and some other magnets set the film's thinning and inner displacements and each slab's far face, which DFT holds as they are. r²SCAN+rVV10 in our DFT code (PAW, 480 eV, dipole correction) relaxed up to 6 Å on each side of the interface, and the same atoms of each slab alone, for up to three pairs of endings. The values are those of the pair with the highest work of separation less the cost of its two cuts, which is the potential's less what the bare slabs gain in DFT. Band edges are those of the unstrained bulk crystals in HSE06, plus any spin–orbit shift from r²SCAN in VASP, lined up by the atoms' potentials in each slab's middle, and followed to the interface along any field there.", "check_against_measurements": {"summary": "The barriers were compared with published measurements on 249 pairs, whatever face was measured and with a pair's two barriers related by its measured gap, and were 0.45 eV off for electrons and 0.53 for holes (root mean square), with the largest misses on wide gaps. Their differences between two substrates under one metal beat predicting none, though for electrons only narrowly without the gaps of over 5 eV, but those between two metals on one substrate didn't: they were 0.44 eV off against 0.38, though 70% of those measured at 0.2 eV or more had the right sign. The works were compared with those of 62 pairs, mostly from liquid drops on ceramics or glass and then raised by 28% (the median by which the solid metals' calculated surface energies exceed their liquids' measured surface tensions), and were 0.76 J/m² too high on average, most of all on nitrides, SiC and diamond, and their differences were worse than predicting none (1.04 against 0.54 J/m²). The dipole is unchecked. Where two metals' barriers were calculated to differ by 0.65 eV or more, the measured difference was typically a third of that, so a ranking of metals is the calculation's, and may not hold in real contacts. The 25 electron barriers that were calculated at 0.6 eV or less, with 1.5 eV or more for holes, were 0.5 eV too low on average. About a fifth of the library was added after this comparison: most of its magnets, ordered alloys and semimetals, every crystal of over 24 atoms, and those with Pr, Nd or a noble gas. Eleven electron barriers with those metals, seven of them Cr's, were then 0.77 eV off, or 0.43 without Cr on BN, which was 2.2 eV too low. Three more were stopped unfinished.", "properties": {"electron barrier": {"bar": "missed, with an error in a change of substrate of 0.63 eV, against a bar of 0.40 and 1.31 for predicting no change", "least_change_taken_as_resolved": "0.65 eV"}, "hole barrier": {"bar": "missed, with an error in a change of substrate of 0.80 eV, against a bar of 0.40 and 1.71 for predicting no change", "least_change_taken_as_resolved": "0.8 eV"}}, "failed": {"a barrier's change between two metals on one substrate": "an error of 0.44 eV, against a bar of 0.40 and 0.38 for predicting no change", "work of separation": "an error in a change of 1.04 J/m², against a bar of 0.45 and 0.54 for predicting no change"}}, "known_limit": "Against measurements of liquid metals on crystals with a gap, this method's works of separation did worse than predicting no change. They are those of ideal, clean faces, and can be many times the measured ones, above all on diamond, SiC and nitrides.", "warnings": ["Nothing tests how far the two crystals would react in time, or whether this interface could be grown. Other faces, endings or oxygen contents can give very different values."], "substrate": {"formula": "LaOCl", "space_group": "P4/nmm", "lattice_lengths_A": [4.099, 4.099, 6.889], "face": "(001)", "cells_in_the_ending": 1, "outer_planes_before_relaxing": "Cl, La at 1.3 Å, O₂ at 2.5 Å", "on_the_relaxed_bare_face": "each element's outermost atom lies at a depth of 0.0 Å for Cl, 1.4 Å for La and 2.6 Å for O", "hse06_gap_eV": 5.6, "r2scan_rvv10_gap_without_spin_orbit_coupling_eV": 4.47, "spin_orbit_coupling_included": true, "bare_ionisation_energy_eV": 8.01, "bare_electron_affinity_eV": 2.41}, "film": {"formula": "PaAs2", "space_group": "P4/nmm", "lattice_lengths_A": [3.998, 3.998, 8.139], "face": "(001)", "cells_in_the_ending": 1, "outer_planes_before_relaxing": "As, Pa at 0.7 Å, As₂ at 2.9 Å", "on_the_relaxed_bare_face": "each element's outermost atom lies at a depth of 0.0 Å for As and 0.7 Å for Pa", "note": "The lattice lengths are the unstrained crystal's, and the bare levels the strained film's.", "bare_work_function_eV": 4.67}, "fit": "1 cell of PaAs₂(001) on 1 of LaOCl(001), with [010] along [100], in 16.8 Å² and 30 atoms; the film is strained by +2.5% and +2.5% in the plane and −1.7% along its normal", "values": {"electron_barrier_eV": 2.09, "hole_barrier_eV": 3.52, "work_of_separation_J_per_m2": 0.94, "shortest_distance_across_A": 2.87, "interface_dipole_eV": 0.17}, "standard_errors": {}, "definitions": {"electron_barrier_eV": "The substrate's conduction edge less the Fermi level.", "hole_barrier_eV": "The Fermi level less the substrate's valence edge.", "work_of_separation_J_per_m2": "The energy to part the interface into two relaxed slabs, with the film still strained.", "shortest_distance_across_A": "The shortest distance between an atom of the substrate and one of the film.", "interface_dipole_eV": "How far joining raises the film's levels against the substrate's, from where a common vacuum level puts them."}, "search": ["the learned potential PET-MAD, with D3's dispersion, relaxed 32 placings, and has a work of separation of 1.05 J/m² for this one", "LaOCl ends, before relaxing and in one cell of its face, in Cl, La at 1.3 Å, O₂ at 2.5 Å", "PaAs₂ ends, before relaxing and in one cell of its face, in As, Pa at 0.7 Å, As₂ at 2.9 Å"], "other_endings": [], "bonding": "shortest distance across 2.87 Å (Pa–Cl, the film's atom first); contacts within 1.17 times their covalent radii and 0.7 Å of both atoms' shortest: Pa–Cl 6.0 per nm² at 2.87 Å, As–La 6.0 per nm² at 3.43 Å", "structure": {"cell_A": [[4.099, 0.0, 0.0], [0.0, 4.099, 0.0], [0.0, 0.0, 48.0]], "symbols": "Cl La O O La Cl Cl La O O La Cl Cl La O O La Cl As Pa As As Pa As As Pa As As Pa As", "substrate_atoms": 18, "positions_from_the_learned_potential_A": [[2.05, 0.0, 6.56], [0.0, 2.05, 7.97], [0.01, 0.0, 9.18], [2.05, 2.05, 9.18], [2.05, 0.0, 10.39], [0.0, 2.05, 11.74], [2.05, 0.0, 13.55], [0.0, 2.05, 14.88], [0.0, 0.0, 16.09], [2.05, 2.05, 16.09], [2.05, 0.0, 17.3], [0.0, 2.05, 18.63], [2.05, 0.0, 20.44], [0.0, 2.05, 21.75], [0.01, 0.0, 22.98], [2.06, 2.05, 22.98], [2.06, 0.0, 24.18], [0.01, 2.05, 25.5], [0.01, 2.06, 41.44], [2.07, 0.01, 40.72], [0.02, 4.1, 38.55], [2.08, 2.05, 38.55], [0.03, 2.05, 36.33], [2.07, 0.0, 35.68], [0.02, 2.06, 33.42], [2.07, 0.01, 32.77], [0.02, 0.0, 30.55], [2.06, 2.04, 30.55], [0.01, 2.07, 28.34], [2.06, 0.01, 27.68]], "relaxed_positions_A": [[2.05, 0.0, 6.56], [0.0, 2.05, 7.97], [0.01, 0.0, 9.18], [2.05, 2.05, 9.18], [2.05, 0.0, 10.39], [0.0, 2.05, 11.74], [2.05, 0.0, 13.55], [0.0, 2.05, 14.88], [0.0, 0.0, 16.09], [2.05, 2.05, 16.09], [2.05, 0.0, 17.3], [0.0, 2.05, 18.63], [2.05, 0.0, 20.44], [0.0, 2.05, 21.77], [0.0, 0.0, 22.98], [2.05, 2.05, 22.98], [2.05, 0.0, 24.2], [0.01, 2.05, 25.45], [0.0, 2.05, 41.48], [2.06, 0.01, 40.76], [0.0, 4.09, 38.59], [2.07, 2.05, 38.59], [0.01, 2.05, 36.36], [2.06, -0.0, 35.72], [0.01, 2.05, 33.46], [2.06, 0.0, 32.81], [0.01, 0.0, 30.57], [2.06, 2.05, 30.57], [0.01, 2.05, 28.33], [2.06, 0.0, 27.64]], "largest_force_eV_per_A": 0.006}, "run_times": ["structure search with the learned potential PET-MAD and D3 (30 atoms): 106 s on 16 vCPUs (AMD EPYC).", "r²SCAN+rVV10 potentials and edges of a bulk crystal in our DFT code (6 atoms): 6 s on 16 vCPUs (AMD EPYC).", "HSE06 band edges of a bulk crystal in our DFT code (6 atoms): 8 s on 16 vCPUs (AMD EPYC).", "r²SCAN+rVV10 relaxation of a slab in our DFT code, 2 runs (12 to 30 atoms): 57 to 324 s each on 16 vCPUs (AMD EPYC, Intel Xeon).", "r²SCAN+rVV10 single point of a slab in our DFT code, 2 runs (12 to 30 atoms): 51 to 312 s each on 16 vCPUs (AMD EPYC).", "r²SCAN+rVV10 relaxation of a slab in our DFT code (18 atoms): 25 s on 16 vCPUs (Intel Xeon).", "r²SCAN+rVV10 single point of a slab in our DFT code (18 atoms): 14 s on 16 vCPUs (AMD EPYC)."]}